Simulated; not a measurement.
{"solid": "TaC", "about": "A crystal that was tested as a rival to conductors in their atomic layer deposition. It may be unstable, or no solid at these temperatures. It was relaxed from a database's structure, with no shaking. No other forms were searched, so this needn't be the lowest or the usual one.", "method": "Plane-wave PAW DFT, with no Hubbard U or spin–orbit coupling. rev-vdW-DF2 made the structures, and the other functionals are single points on those. Each energy had a search for lower electronic states, and is extrapolated to no smearing. optB88-vdW is close kin to rev-vdW-DF2, so their agreement shows little, and RPBE has no dispersion, which leaves layered and molecular crystals strained or unbound. Every functional's thermal terms come from rev-vdW-DF2's harmonic phonons (by phonopy), at a fixed volume, with no electronic, magnetic or configurational entropy. Melting, sublimation and other changes of phase are ignored.", "lab_check": "This sort of solid hasn't been checked against measurements here.", "formation_in_eV_an_atom": {"from": "solid Ta and graphite", "static_energy": {"rev-vdW-DF2": -0.664, "r²SCAN+rVV10": -0.716, "optB88-vdW": -0.647, "RPBE": -0.571}, "agreement_on_that": "The methods agree on the sign, and range over 0.15 eV an atom, or 22% of their mean.", "enthalpy_at_298_K": {"rev-vdW-DF2": -0.692, "r²SCAN+rVV10": -0.743, "optB88-vdW": -0.675, "RPBE": -0.599}, "free_energy_at_200_°C": {"rev-vdW-DF2": -0.681, "r²SCAN+rVV10": -0.732, "optB88-vdW": -0.664, "RPBE": -0.588}, "free_energy_at_300_°C": {"rev-vdW-DF2": -0.68, "r²SCAN+rVV10": -0.731, "optB88-vdW": -0.663, "RPBE": -0.587}, "free_energy_at_400_°C": {"rev-vdW-DF2": -0.679, "r²SCAN+rVV10": -0.73, "optB88-vdW": -0.662, "RPBE": -0.586}}, "in_rev-vdW-DF2": {"space_group": "Fm-3m (225)", "volume_in_Å³_an_atom": 11.11, "shortest_distances_in_Å": {"C–C": 3.156, "C–Ta": 2.232, "Ta–Ta": 3.156}, "structure": {"cell": {"a_Å": 3.156, "b_Å": 3.156, "c_Å": 3.156, "alpha": 60.0, "beta": 60.0, "gamma": 60.0}, "fractional_positions": "Ta 0.0000 0.0000 0.0000; C 0.5000 0.5000 0.5000"}, "phonons": {"atoms_in_the_supercell": 40, "highest_in_cm⁻¹_with_no_LO–TO_splitting": 671, "zero_point_energy_in_eV_an_atom": 0.069, "entropy_at_298_K_in_J/K_a_mole_of_formula_units": 42.6}}, "run_times": ["rev-vdW-DF2 relaxation of a crystal (2 atoms): 4 s on 16 vCPUs (AMD EPYC).", "rev-vdW-DF2 single point, with a search for lower electronic states (2 atoms): 7 s on 16 vCPUs (AMD EPYC).", "r²SCAN+rVV10 single point, with a search for lower electronic states (2 atoms): 10 s on 16 vCPUs (AMD EPYC).", "optB88-vdW single point, with a search for lower electronic states (2 atoms): 10 s on 16 vCPUs (AMD EPYC).", "RPBE single point, with a search for lower electronic states (2 atoms): 7 s on 16 vCPUs (AMD EPYC).", "rev-vdW-DF2 forces for phonopy's finite displacements, in the DFT code (40 atoms): 51 s on 16 vCPUs (AMD EPYC)."]}